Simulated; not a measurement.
{"film": "amorphous In–Ga–Zn oxide (In:Ga:Zn = 1:4:1)", "defect": "an oxygen vacancy", "series": "Oxygen vacancies in amorphous In–Ga–Zn oxide (In:Ga:Zn = 1:4:1), from site to site", "method": "Plane-wave PAW DFT in our DFT code, at the one k-point (¼, ¼, ¼) and at the film's own fixed lattice. r²SCAN found the structures, with the middle of a smooth cutoff at 330 eV in the searches and then at 540 eV. HSE06, DD-PBE0 and HISS are single points at those structures, at 510 eV. DD-PBE0 has 1/ε∞ = 0.294 of exact exchange, by the film's calculated ε∞, and HISS is a double range-separated hybrid. An even number of electrons was relaxed without spin, and then tested for a lower magnetic state in r²SCAN, but in the hybrids only at saddles with a narrow gap. \"HSE06, relaxed\" is no single point, but has each structure converged again in HSE06. At each charge DFT relaxed starting structures about the site, and for a full shell that stayed there a learned potential proposed more. The lowest form at the site was taken, which needn't be the lowest in the cell. Where hops were searched, it then settled, step by step, into any lower minimum that it reaches with its electrons kept, either over less than 0.2 eV or, if that minimum is no hop away, by a way no higher than its lowest hop. Values are for the settled form unless they say otherwise. A vacancy lies at that O site of the perfect film which is left over when all O are matched to those by the least movement, so it can move while trapped electrons stay on some of the same metals. An ionised one often settles at another site, and its main level then includes that move. Annealing, which wasn't done, would let an ionised one find lower sites and the glass close up further about it, and so raise its levels. A hop moves an O or H by over 1.5 Å to another site, or changes what an H is bonded to. It keeps any trapped electrons at every minimum and saddle on its way, and in r²SCAN has a barrier back of at least 0.15 eV. Its barrier is r²SCAN's highest saddle over the start, with no zero-point energy or correction for images. Where it has several, those within 0.1 eV of that one were tested too, and some lower ones, as where its prefactor is large. Its rate adds the waiting time over any of them that lengthens the wait by a quarter or more in some method. An untested one may still be the slowest. A rate is along that one way, and counts no time in any minimum but the start. A hop's end may fall further. A single hop may be undone, so these aren't the activation energies of diffusion. Climbing-image nudged elastic bands (NEBs) ran towards the likeliest neighbouring minima. A saddle was sought at each hump, and any that converged was relaxed down both sides, until saddles, or NEBs with no hump, joined the two ends, or a few rounds had run. The lowest hops found are given, with each sort of end in turn. Rates are from harmonic transition-state theory with quantum modes and no thermal expansion, times Skodje and Truhlar's tunnelling factor for a parabolic barrier. A prefactor is one saddle's rate divided by exp(−barrier/kT), so it includes the zero-point energy, which the barrier leaves out. Every method's rate has r²SCAN's prefactor, in which any other mode within 15 cm⁻¹ of zero counts as 15. The modes are the whole cell's, at the lower cutoff. Structures and charges are r²SCAN's. In, Ga and Zn count as bonded to O within 2.65, 2.35 and 2.5 Å, and to H within 2.45, 2.2 and 2.25. A bond to O is broken or made if it passes that by 0.15 Å on both sides. Coordinates are in Å from the O, the vacant site, the H or the middle of two H.", "film's_making": "The film is modelled by 8 cubic, periodic and stoichiometric cells of 174 atoms, with no surface and no hydrogen of their own. A learned potential cooled each from a melt, at 10 K/ps from 1,900 to 700 K, at no pressure. r²SCAN relaxed the cells to zero pressure, though a cube keeps a shear stress of about 1 GPa, and aged them: it put a vacancy (neutral, and +2) or a proton at each O, or a hydride beside each metal atom, relaxed, undid that and relaxed again, and kept any form that was over 0.04 eV lower with no O–O or metal–metal bond. A wider search can still find lower ones. A sputtered or ALD film isn't made so, and its structure may differ.", "known_errors": "At 34 sites r²SCAN's search was repeated with twice the effort and another seed. Of their 50 lowest barriers, 37 stayed within 0.05 eV. The rest moved by a median of 24%, and three several-fold, mostly as the defect began in another form. At the full cutoff and with opposite finite differences, 12 hops' r²SCAN prefactors moved by 0.08 of a decade (root mean square; 20%), but the harmonic approximation itself wasn't tested. Converged again in cells eight times as large, in r²SCAN at the lower cutoff, 61 barriers moved by 0.10 eV (root mean square; 12% of their mean), and most where the defect rearranges the film widely. Nine more had saddles whose filled level lay over r²SCAN's conduction edge or within 0.3 eV of it, and at least four of those ionised. Even with their electrons kept at the defect, the nine fell by 25% on average (17% in HSE06 at those structures), and two by over 75%. At the same structures, 31 r²SCAN barriers differed in VASP by 0.05 eV (root mean square; 6%). Against the RPA at the same structures, 36 barriers of defects with H were on average 12% lower in r²SCAN, and 7 to 8% in HSE06 and DD-PBE0, while HISS's scattered by 12%. For 24 of bare vacancies, the root mean square difference was 5% in HSE06 and DD-PBE0, 10% in r²SCAN and 14% in HISS. ", "lab_check": "We found no measured barrier or rate that is known to be this defect's, so these values are unchecked. Models of films' anneals and transistors' drift that were built on like calculations have missed their tests against measurements.", "cell": {"atoms": "In12 Ga48 Zn12 O102", "side_Å": 12.82, "film's_density_g/cm³": 5.53}, "site": "cell 2, site 75 (InGa2), an O that was chosen at random, apart from its cell's others", "charges": [{"charge": "+2", "start": {"vacant_O_site_in_the_perfect_film": {"its_metals_(and_how_many_O_each_has)": "Ga at 1.83 Å (4 O), Ga at 1.84 Å (4 O), In at 2.15 Å (6 O)", "Bader_charge_e": -1.32, "electron's_potential_energy_over_the_mean_at_O_eV": 0.06}}, "search": "11 relaxations at neighbouring places, 23 NEBs and 31 saddles", "hops": [{"hop": "the vacancy moves", "saddles_on_the_way": 1, "film's_change": {"furthest_move": "O by 2.32 Å", "move_over_0.5_Å": "4 O, 2 Ga and 1 In", "bonds_broken": "1 In–O and 5 Ga–O", "bonds_made": "1 In–O and 3 Ga–O"}, "saddle": {"its_unstable_mode_moves_most": "O", "moving_O's_metals": "Ga at 1.79 Å (4 O), In at 1.99 Å (5 O)", "atoms_within_3.5_Å_of_the_moving_O_xyz": "O 0.00 0.00 0.00; Ga 0.94 -0.72 1.34; In -0.76 1.77 -0.52; O 0.72 -2.52 0.68; O 2.28 0.66 1.42; O 0.44 2.96 0.68; O -2.09 0.94 -2.20; Ga 2.14 2.30 0.51; O -1.40 -1.75 2.36; O -1.77 -1.75 -2.15; O -3.36 -0.29 0.29; O 1.17 -0.63 -3.12; Ga -3.00 -0.56 -1.49; In 2.80 -0.09 -2.07", "imaginary_wavenumber_cm⁻¹": 73}, "end": {"metals_about_the_emptied_site": "In2Ga2"}, "end_over_the_start_eV": {"r²SCAN": -0.31, "HSE06": -0.37, "DD-PBE0": -0.4, "HISS": -0.5, "HSE06, relaxed": -0.36}, "barrier_eV": {"r²SCAN": 0.64, "HSE06": 0.52, "DD-PBE0": 0.47, "HISS": 0.27, "HSE06, relaxed": 0.53}, "barrier's_range_across_methods": {"eV": 0.37, "percent_of_their_mean": 75}, "zero-point_change_eV": 0.06, "rates": {"100 °C": {"prefactor_THz": 0.74, "log10_of_the_rate_per_second": {"r²SCAN": 3.3, "HSE06": 4.8, "DD-PBE0": 5.6, "HISS": 8.2, "HSE06, relaxed": 4.7}, "range_in_decades": 4.9}, "250 °C": {"prefactor_THz": 1.1, "log10_of_the_rate_per_second": {"r²SCAN": 5.9, "HSE06": 7.0, "DD-PBE0": 7.5, "HISS": 9.4, "HSE06, relaxed": 7.0}, "range_in_decades": 3.5}, "400 °C": {"prefactor_THz": 1.3, "log10_of_the_rate_per_second": {"r²SCAN": 7.4, "HSE06": 8.2, "DD-PBE0": 8.6, "HISS": 10.1, "HSE06, relaxed": 8.2}, "range_in_decades": 2.7}}}, {"hop": "the vacancy moves", "saddles_on_the_way": 2, "at_the_highest": "a rearrangement on the way", "film's_change": {"furthest_move": "O by 2.11 Å", "move_over_0.5_Å": "5 O, 3 Ga and 1 In", "bonds_broken": "1 In–O and 4 Ga–O", "bonds_made": "1 In–O and 3 Ga–O"}, "saddle": {"its_unstable_mode_moves_most": "O", "moving_O's_metals": "Ga at 1.82 Å (4 O), In at 2.04 Å (5 O)", "atoms_within_3.5_Å_of_the_moving_O_xyz": "O 0.00 0.00 0.00; Ga -1.54 -0.91 -0.33; In 1.47 -1.27 0.60; O -2.71 0.20 0.52; O 2.48 -0.54 -1.28; Ga -1.79 1.19 1.85; Ga 1.70 0.64 -2.29; O -1.46 -2.52 0.64; O -2.12 -1.39 -1.97; O 2.80 -0.11 1.76; O 0.25 -2.98 -1.60; O -1.48 2.90 1.24", "imaginary_wavenumber_cm⁻¹": 88}, "end": {"metals_about_the_emptied_site": "In2Ga"}, "end_over_the_start_eV": {"r²SCAN": 0.58, "HSE06": 0.54, "DD-PBE0": 0.56, "HISS": 0.6, "HSE06, relaxed": 0.54}, "barrier_eV": {"r²SCAN": 1.0, "HSE06": 1.0, "DD-PBE0": 1.02, "HISS": 1.05, "HSE06, relaxed": 1.01}, "barrier's_range_across_methods": {"eV": 0.05, "percent_of_their_mean": 5}, "zero-point_change_eV": -0.01, "rates": {"100 °C": {"prefactor_THz": 17.0, "log10_of_the_rate_per_second": {"r²SCAN": -0.2, "HSE06": -0.3, "DD-PBE0": -0.5, "HISS": -1.0, "HSE06, relaxed": -0.4}, "range_in_decades": 0.7}, "250 °C": {"prefactor_THz": 18.0, "log10_of_the_rate_per_second": {"r²SCAN": 3.6, "HSE06": 3.6, "DD-PBE0": 3.4, "HISS": 3.1, "HSE06, relaxed": 3.5}, "range_in_decades": 0.5}, "400 °C": {"prefactor_THz": 18.0, "log10_of_the_rate_per_second": {"r²SCAN": 5.8, "HSE06": 5.7, "DD-PBE0": 5.6, "HISS": 5.4, "HSE06, relaxed": 5.7}, "range_in_decades": 0.4}}}, {"hop": "the vacancy moves", "saddles_on_the_way": 4, "at_the_highest": "a rearrangement on the way", "film's_change": {"furthest_move": "O by 2.66 Å", "move_over_0.5_Å": "10 O, 5 Ga, 2 Zn and 3 In", "bonds_broken": "2 In–O, 7 Ga–O and 2 Zn–O", "bonds_made": "4 In–O, 7 Ga–O and 2 Zn–O"}, "saddle": {"its_unstable_mode_moves_most": "O", "moving_O's_metals": "Ga at 1.72 Å (3 O), In at 2.01 Å (6 O)", "atoms_within_3.5_Å_of_the_moving_O_xyz": "O 0.00 0.00 0.00; Ga -0.90 -0.95 1.12; In 0.65 0.96 -1.64; O -2.22 0.14 1.66; In -2.19 1.71 0.20; O -1.24 2.29 -1.55; O 1.75 2.43 -0.56; O 2.61 -0.09 -1.60; O -0.61 -2.61 1.60; Ga 2.88 -1.20 -0.11; O -0.73 0.22 -3.22; O 1.92 -2.72 -0.38; O -0.82 2.82 1.69", "imaginary_wavenumber_cm⁻¹": 144}, "end": {"metals_about_the_emptied_site": "InGa2"}, "end_over_the_start_eV": {"r²SCAN": -0.17, "HSE06": -0.09, "DD-PBE0": -0.1, "HISS": -0.05, "HSE06, relaxed": -0.08}, "barrier_eV": {"r²SCAN": 1.04, "HSE06": 1.19, "DD-PBE0": 1.23, "HISS": 1.45, "HSE06, relaxed": 1.19}, "barrier's_range_across_methods": {"eV": 0.4, "percent_of_their_mean": 33}, "zero-point_change_eV": -0.05, "rates": {"100 °C": {"prefactor_THz": 44.0, "log10_of_the_rate_per_second": {"r²SCAN": -0.5, "HSE06": -2.5, "DD-PBE0": -3.0, "HISS": -5.9, "HSE06, relaxed": -2.4}, "range_in_decades": 5.4}, "250 °C": {"prefactor_THz": 36.0, "log10_of_the_rate_per_second": {"r²SCAN": 3.5, "HSE06": 2.1, "DD-PBE0": 1.7, "HISS": -0.4, "HSE06, relaxed": 2.1}, "range_in_decades": 3.9}, "400 °C": {"prefactor_THz": 33.0, "log10_of_the_rate_per_second": {"r²SCAN": 5.7, "HSE06": 4.6, "DD-PBE0": 4.3, "HISS": 2.7, "HSE06, relaxed": 4.6}, "range_in_decades": 3.0}}}]}, {"charge": "0", "start": {"vacant_O_site_in_the_perfect_film": {"its_metals_(and_how_many_O_each_has)": "Ga at 1.83 Å (4 O), Ga at 1.84 Å (4 O), In at 2.15 Å (6 O)", "Bader_charge_e": -1.32, "electron's_potential_energy_over_the_mean_at_O_eV": 0.06}, "trapped_electrons": {"of_the_highest_filled_level": "Ga with 3 O has 20% (and gains 0.59 e), Ga with 3 O has 20% (and gains 0.64 e)", "closest_of_those_metals": "Ga–Ga at 2.46 Å, against 3.27 in the perfect film"}}, "search": "12 relaxations at neighbouring places, 14 NEBs and 14 saddles", "ionising": "It can give electrons to the conduction band. In r²SCAN the lowest such way found has its top 1.59 eV over the start. That is only an upper bound, and has no rate, since the band lies well over its true edge at this k-point. That way is lower than any hop that was found at this charge, so in r²SCAN it would probably ionise first.", "hops": [{"hop": "the vacancy moves", "saddles_on_the_way": 1, "film's_change": {"furthest_move": "O by 2.60 Å", "move_over_0.5_Å": "2 O, 1 In and 2 Ga", "bonds_broken": "2 In–O and 1 Ga–O", "bonds_made": "3 Ga–O"}, "saddle": {"its_unstable_mode_moves_most": "O", "moving_O's_metals": "In at 2.08 Å (5 O), Ga at 2.15 Å (4 O), Ga at 2.16 Å (4 O), In at 2.45 Å (5 O)", "atoms_within_3.5_Å_of_the_moving_O_xyz": "O 0.00 0.00 0.00; In -0.30 0.21 -2.04; Ga 1.25 -1.73 -0.30; Ga -1.31 -1.65 0.43; In 0.13 2.37 0.62; O 1.63 -0.87 -2.02; O 2.82 -0.87 0.25; O -2.28 -1.48 -1.24; O -2.66 -0.71 1.24; O -1.63 2.03 1.72; Ga 3.05 0.36 -1.21; O -2.29 1.36 -1.99; In -3.35 0.28 -0.49; O 1.58 2.07 2.23", "imaginary_wavenumber_cm⁻¹": 337}, "end": {"trapped_electrons": {"of_the_highest_filled_level": "In with 4 O has 23% (and gains 0.69 e), In with 4 O has 18% (and gains 0.50 e)", "closest_of_those_metals": "In–In at 2.76 Å, against 3.64 in the perfect film"}, "metals_about_the_emptied_site": "In2Ga"}, "end_over_the_start_eV": {"r²SCAN": -0.35, "HSE06": -0.46, "DD-PBE0": -0.48, "HISS": -0.5, "HSE06, relaxed": -0.46}, "barrier_eV": {"r²SCAN": 2.0, "HSE06": 2.24, "DD-PBE0": 2.45, "HISS": 2.9, "HSE06, relaxed": 2.24}, "barrier's_range_across_methods": {"eV": 0.9, "percent_of_their_mean": 38}, "zero-point_change_eV": -0.1, "rates": {"100 °C": {"prefactor_THz": 320.0, "log10_of_the_rate_per_second": {"HSE06": -15.8, "DD-PBE0": -18.5, "HISS": -24.6, "HSE06, relaxed": -15.8}, "range_in_decades": 8.9}, "250 °C": {"prefactor_THz": 200.0, "log10_of_the_rate_per_second": {"HSE06": -7.3, "DD-PBE0": -9.3, "HISS": -13.6, "HSE06, relaxed": -7.3}, "range_in_decades": 6.3}, "400 °C": {"prefactor_THz": 170.0, "log10_of_the_rate_per_second": {"HSE06": -2.6, "DD-PBE0": -4.1, "HISS": -7.5, "HSE06, relaxed": -2.6}, "range_in_decades": 4.9}}, "notes": ["At the saddle, in r²SCAN, the highest filled level lies over the conduction edge or within 0.3 eV of it, so in a larger cell the band may take its electrons."]}]}], "note_on_the_runs": "A run of rough relaxations has up to four, with the time of all and the steps of the longest.", "run_times": ["rough r²SCAN relaxations of a search, in our DFT code, 6 runs (173 atoms): 190 to 397 s each on 8 vCPUs (AMD EPYC).", "rough r²SCAN bands, with their saddles and descents, in our DFT code, 37 runs (173 atoms): 158 to 2,442 s each on 8 vCPUs (AMD EPYC, Intel Xeon).", "r²SCAN saddle search and single point, in our DFT code, 5 runs (173 atoms): 179 to 665 s each on 8 vCPUs (AMD EPYC, Intel Xeon).", "single points in HSE06, DD-PBE0, HISS, with the search for lower states, in our DFT code, 8 runs (173 atoms): 40 to 117 s each on one H100.", "HSE06 saddle search and single point, in our DFT code, 4 runs (173 atoms): 27 to 35 s each on one H100.", "r²SCAN relaxation and single point, in our DFT code, 4 runs (173 atoms): 143 to 612 s each on 8 vCPUs (AMD EPYC, Intel Xeon).", "HSE06 relaxation and single point, in our DFT code, 4 runs (173 atoms): 24 to 26 s each on one H100.", "the whole cell's rough r²SCAN force constants, by finite differences, in our DFT code, 7 runs (173 atoms): 189 to 218 s each on one H100.", "single points in r²SCAN, HSE06, DD-PBE0, HISS, with the search for lower states, in our DFT code, 2 runs (173 atoms): 40 to 45 s each on one H100."]}